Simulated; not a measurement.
{"property": "segregation of a dopant, solute or vacancy to a planar fault", "host": "GaSb", "host_structure": "zinc-blende", "fault": "intrinsic stacking fault on (1 1 1)", "guest": "N on a site of Sb, neutral", "series": ["Guests on sites of Sb at the intrinsic stacking fault on (1 1 1) in zinc-blende GaSb"], "definition": "A segregation energy is that of the cell with the guest at a site, less that with it at the reference, 13.7 Å from the fault's middle. A negative one means that the fault binds the guest. The record is for this charge alone, which needn't be the stable one.", "method": "r²SCAN, with plane waves and PAW, in a fixed periodic cell of 192 sites, in which the faults lie 28 Å apart and the guest 15.0 Å from its images. The learned potential PET-MAD, which knows no charge, relaxed 20 starts, with the guest or its neighbours pushed off each site. r²SCAN relaxed every atom, from each ideal site, shaken and without symmetry. The plane waves faded out smoothly about a cutoff of 510 eV, with Gaussian smearing of 0.01 eV, and energies are taken to zero width. The k-mesh was 2×2×1, shifted off Γ. The DFT code's search for lower electronic states ran on each final structure, and included magnetic ones. HSE06 and PBEsol repeated the main sites as single points on r²SCAN's structures, at 480 and 480 eV. The structures were scaled by 0.997 for PBEsol, which brings the pure host to that functional's own volume. There is no spin–orbit coupling, and no vibration or temperature. Neighbours are listed out to 3.24 Å, or to 1.22 times the nearest one's distance if that is more.", "known_errors": "No segregation energy has been checked against a measurement. Wider or longer cells moved ten guests' energies by 0.003 eV (3%) on average, and at most by 0.019. A search with about three times the starts, and harder shakes, changed one of 32 cases drawn at random by over 0.01 eV: an interstitial H, by 0.08. None of those guests had a lone pair.", "segregation_energy_on_the_site_nearest_the_fault's_middle_eV": {"r2SCAN": 0.032, "HSE06": 0.014, "PBEsol": 0.016}, "agreement": "The methods agree on the sign. They span 0.018, or 87% of their mean size.", "lowest_site_near_the_fault": {"height_ang": -4.0, "segregation_energy_eV": {"r2SCAN": 0.003, "HSE06": 0.0, "PBEsol": 0.001}}, "sites": [{"height_ang": -0.45, "segregation_energy_eV": {"r2SCAN": 0.032, "HSE06": 0.014, "PBEsol": 0.016}, "r2SCAN": {"without_the_guest": {"stacking": "hexagonal", "neighbours_ang": "3 Ga at 2.658, 1 Ga at 2.670", "bader_charge_e": -0.39}, "neighbours_ang": "3 Ga at 2.086, 1 Ga at 2.099", "move_off_the_site_ang": 0.02, "bader_charge_e": -1.48, "gap_on_a_mesh_that_misses_the_band_edges_eV": 0.68}}, {"height_ang": 3.12, "segregation_energy_eV": {"r2SCAN": 0.045, "HSE06": 0.028, "PBEsol": 0.029}, "r2SCAN": {"without_the_guest": {"stacking": "hexagonal", "neighbours_ang": "3 Ga at 2.656, 1 Ga at 2.669", "bader_charge_e": -0.38}, "neighbours_ang": "3 Ga at 2.088, 1 Ga at 2.102", "move_off_the_site_ang": 0.0, "bader_charge_e": -1.47, "gap_on_a_mesh_that_misses_the_band_edges_eV": 0.65}}, {"height_ang": -4.0, "segregation_energy_eV": {"r2SCAN": 0.003, "HSE06": 0.0, "PBEsol": 0.001}, "r2SCAN": {"without_the_guest": {"stacking": "cubic", "neighbours_ang": "4 Ga at 2.656", "bader_charge_e": -0.38}, "neighbours_ang": "2 Ga at 2.088, 2 Ga at 2.091", "move_off_the_site_ang": 0.01, "bader_charge_e": -1.47, "gap_on_a_mesh_that_misses_the_band_edges_eV": 0.66}}, {"height_ang": -11.08, "segregation_energy_eV": {"r2SCAN": 0.003}, "r2SCAN": {"without_the_guest": {"stacking": "cubic", "neighbours_ang": "4 Ga at 2.655", "bader_charge_e": -0.38}, "neighbours_ang": "1 Ga at 2.086, 3 Ga at 2.092", "move_off_the_site_ang": 0.0, "bader_charge_e": -1.47, "gap_on_a_mesh_that_misses_the_band_edges_eV": 0.64}}, {"height_ang": 13.74, "role": "the reference", "stands_at_eV": 0.0, "r2SCAN": {"without_the_guest": {"stacking": "cubic", "neighbours_ang": "4 Ga at 2.655", "bader_charge_e": -0.38}, "neighbours_ang": "1 Ga at 2.085, 3 Ga at 2.092", "move_off_the_site_ang": 0.0, "bader_charge_e": -1.47, "gap_on_a_mesh_that_misses_the_band_edges_eV": 0.63}}], "change_in_the_fault's_energy_for_each_percent_of_those_sites_mJ_per_m2": {"about": "It's an estimate for dilute guests spread at random, with no segregation. One part sums the energies on the 3 atomic planes of Sb nearest the fault, and is uncertain by about 0.1, from the reference alone. The other is from the clean fault's energies in the DFT code under biaxial strains of ±2%, as each per cent changes the lattice by −0.271%, taken as alike along all axes.", "r2SCAN": -0.8, "its_parts": {"from_the_sites": 0.8, "from_the_lattice": -1.6}}, "relaxation_volume_at_the_reference_from_the_cell's_pressure_r2SCAN_ang3": -46.9, "clean_fault_r2SCAN": {"energy_mJ_per_m2": 48.8, "expansion_along_the_normal_ang": 0.031, "volume_for_each_site_ang3": 28.86}, "perfect_crystal_r2SCAN": {"space_group": "F-43m (216)", "unstrained_cell_to_which_the_indices_refer": {"a_ang": 6.132, "b_ang": 6.132, "c_ang": 6.132, "alpha": 90.0, "beta": 90.0, "gamma": 90.0}, "bulk_modulus_at_fixed_shape_and_sites_GPa": 54, "unstrained_gap_eV": 0.42}, "structures_r2SCAN": {"about": "The atoms are those nearest the guest, in Å from it, with z along the fault's normal.", "cell_ang": [[13.009, -7.511, 0.0], [0.0, 15.021, 0.0], [0.0, 0.0, 28.356]], "at_a_height_of_-0.45_ang": ["N 0.000 0.000 0.000", "Ga 1.703 0.984 0.691", "Ga 0.000 -1.969 0.691", "Ga -1.705 0.984 0.691", "Ga 0.001 0.001 -2.099", "Sb 0.001 -2.395 3.421", "Sb -2.074 1.199 3.421", "Sb 2.077 1.199 3.420", "Sb 4.178 -0.017 -0.018", "Sb -2.104 -3.610 -0.018", "Sb -4.178 -0.018 -0.018", "Sb 2.075 3.628 -0.018", "Sb 2.105 -3.611 -0.018", "Sb -2.074 3.629 -0.018", "Sb 0.001 -2.417 -3.422", "Sb 2.095 1.209 -3.421", "Sb -2.094 1.209 -3.422", "Ga 0.003 0.002 4.527"], "at_the_reference": ["N 0.000 0.000 0.000", "Ga 0.001 0.000 -2.085", "Ga -1.708 -0.986 0.695", "Ga 0.001 1.973 0.695", "Ga 1.710 -0.986 0.695", "Sb 0.000 -2.413 -3.397", "Sb -2.089 1.206 -3.397", "Sb 2.090 1.207 -3.397", "Sb 0.000 2.404 3.404", "Sb 2.082 -1.202 3.403", "Sb -2.083 -1.203 3.404", "Sb 2.098 3.620 -0.002", "Sb -2.087 -3.626 -0.002", "Sb -4.184 0.006 -0.002", "Sb 4.185 0.007 -0.002", "Sb 2.088 -3.627 -0.001", "Sb -2.097 3.621 -0.002"]}, "run_times": ["r²SCAN relaxation of the perfect crystal, in the DFT code (2 atoms): 9 s on 8 vCPUs (AMD EPYC).", "r²SCAN relaxation of a fault, with single points of it and of the perfect crystal, in the DFT code (16 atoms): 70 s on 16 vCPUs (AMD EPYC).", "a search of a guest's sites and forms on the learned potential PET-MAD (192 atoms): 123 s on 16 vCPUs (AMD EPYC).", "r²SCAN runs of the wide cell without a guest, in the DFT code, 2 runs (192 atoms): 160 to 234 s each on 16 vCPUs (AMD EPYC, Intel Xeon).", "r²SCAN relaxation and single point of a guest at one site, in the DFT code, 5 runs (192 atoms): 1,245 to 1,639 s each on 16 vCPUs (AMD EPYC, Intel Xeon).", "HSE06 single points on r²SCAN's structures, in the DFT code (192 atoms): 185 s on one H100.", "PBEsol search for the perfect crystal's volume, in the DFT code (2 atoms): 5 s on 8 vCPUs (AMD EPYC).", "PBEsol single points on r²SCAN's structures, in the DFT code, 4 runs (192 atoms): 19 to 23 s each on one H100."]}